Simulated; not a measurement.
{"formula": "SrZrSi3O9", "space_group": "P-6c2", "property": "effective masses", "method": {"name": "r²SCAN without spin–orbit coupling or phonons, as the bare bands' conductivity masses, averaged over each edge's carriers at 300 K", "program": "The DFT code and BoltzTraP2 26.3.1", "known_error": "We have no test on bands as narrow as its holes', whose masses depend strongly on the functional, and whose real carriers often hop as small polarons, while in our tests the electrons' masses of 12 semiconductors were 8% off HSE06's."}, "notes": ["A carrier's mass is the harmonic mean over directions.", "The distance to the next band is the least at one k-point, among the states within 0.1 eV of the edge.", "A density-of-states mass gives the effective density of states at 300 K, and can lie under the conductivity mass where a band isn't parabolic.", "The remaining notes are on the crystal's structure and ground state.", "The gap in r²SCAN is typically 20 to 30% too narrow, by our tests."], "values": {"electron_mass_mₑ": 0.97, "electron_density_of_states_mass_mₑ": 0.85, "effective_density_of_conduction_states_at_300_K_per_cm3": 2e+19, "conduction_bottom_at": "Γ", "distance_to_the_next_conduction_band_eV": 0.25, "hole_mass_mₑ": 3.2, "hole_masses_by_direction_mₑ": {"in the ab plane": 11, "along c": 1.3}, "hole_density_of_states_mass_mₑ": 7.2, "effective_density_of_valence_states_at_300_K_per_cm3": 4.8e+20, "valence_top_at": "K", "distance_to_the_next_valence_band_eV": 0.11}, "structure": {"cell": {"a": 6.632, "c": 10.071}, "sites": [["Sr", "2a", 0, 0, 0], ["Zr", "2c", "1/3", "2/3", 0], ["Si", "6k", 0.4323, 0.0531, 0.25], ["O", "6k", 0.4202, 0.2929, 0.25], ["O", "12l", 0.0866, 0.3917, 0.1162]], "relaxed_in": "r²SCAN", "starting_structure": "a guess, made by putting other elements into a known structure and scaling its cell"}, "ground_state": {"method": "r²SCAN", "program": "dft", "energy_above_hull_meV_per_atom": 10, "magnetic_order": "none"}, "run_times": {"this_property": ["r²SCAN single point with band energies, 5 runs (28 atoms, 48 k-points): from 15 s (bands at 24 k-points) to 1.7 min (bands at 320 k-points) on 16 vCPUs (AMD EPYC), summing to 4.3 min.", "r²SCAN single point with band energies (28 atoms, 48 k-points, bands at 12 k-points): 52 s on 4 vCPUs (AMD EPYC).", "BoltzTraP2, band interpolation and Boltzmann transport (28 atoms, 9 bands, 361 irreducible k-points): 11 s on 4 vCPUs (AMD EPYC).", "Together these used 74 vCPU-minutes."]}}